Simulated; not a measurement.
{"series": "Selective deposition: MoCl₅ [molybdenum pentachloride] on a layer of each inhibitor on hydroxylated monoclinic ZrO₂(-111), with 4.5 bridging OH per nm²", "what_changes": "the inhibitor", "about": "These values are gathered from the members' own records, and the series may have further members that aren't given here. A pair of members is compared in the methods that have both. The methods disagree on it if two put it in opposite orders, each by more than any stated margin, and it's otherwise too close to tell if one is within that margin. Signs are counted likewise. A percentage is null where the mean size is within the margin. Agreement between methods doesn't show that they're right.", "quantities": [{"quantity": "the whole precursor's adsorption energy on the full layer, in eV", "methods_and_checks": ["Plane-wave PAW DFT on slabs in the DFT code. Learned potentials proposed the structures, r²SCAN+rVV10 converged them, and any other method is a single point on those. Energies have no zero-point terms. Each member has the fastest of its searched reactions, by transition-state theory at 250 °C and 10 Pa, so the sort can change along the series. A product can fall back until its by-product leaves, or until a further step uses it up, which is assumed to take a second. An H atom that splits off an arriving molecule on a metal is assumed not to return. The layer is one packing in a small periodic cell, on an ideal slab, and a missing molecule repeats in every cell. A real layer has a range of gaps, and boundaries and dirt, and can spread aside to make room. A co-reactant can also change it, as by hydrolysing a silane's remaining ligands. So these numbers don't say whether a real film grows. No barrier in a layer has been checked against a measurement. Forty cases on layers were searched again, from another seed and with twice the effort. In r²SCAN+rVV10, 76 bound states moved by 0.06 eV on average (5% of the binding), and three were lower by 0.2 to 0.9 eV. 126 reactions' tops moved by 0.15 eV (13% of their mean distance from the gas's level): 12 were lower by 0.2 to 1.3 eV, and 14 higher by 0.2 to 1.0. So the fastest rate at 250 °C moved over a hundredfold on 17 of 75 faces. Both searches share their potentials and their rules for sites, and can miss the same path. These are calculated steps on ideal slabs, and no forecast of whether or where a film grows, even where the methods agree. A rule that we built on such steps called 22 of 50 published cases of selective deposition rightly (44%), where always saying “no selectivity” gets 25."], "members": [{"member": "BuPO₃H₂ [butylphosphonic acid]", "r²SCAN+rVV10": -0.67, "rev-vdW-DF2": -0.57, "optB88-vdW": -0.86, "HSE06-D3(BJ)": -0.77}, {"member": "BuSH [butanethiol]", "r²SCAN+rVV10": -2.35, "rev-vdW-DF2": -2.1, "optB88-vdW": -2.39, "HSE06-D3(BJ)": -2.66}, {"member": "Hacac [acetylacetone (enol)]", "note": "It's held by a transfer of charge, with no bond, and so this depends on its coverage.", "r²SCAN+rVV10": -0.71, "rev-vdW-DF2": -0.51, "optB88-vdW": -0.79, "HSE06-D3(BJ)": -0.69}, {"member": "aniline", "r²SCAN+rVV10": -2.14, "rev-vdW-DF2": -1.5, "optB88-vdW": -1.85, "HSE06-D3(BJ)": -2.68}]}, {"quantity": "the energy of the fastest reaction's top on the full layer, from the reactants, in eV"}, {"quantity": "the whole precursor's adsorption energy on the layer with one molecule missing, in eV", "methods_and_checks": ["Plane-wave PAW DFT on slabs in the DFT code. Learned potentials proposed the structures, r²SCAN+rVV10 converged them, and any other method is a single point on those. Energies have no zero-point terms. Each member has the fastest of its searched reactions, by transition-state theory at 250 °C and 10 Pa, so the sort can change along the series. A product can fall back until its by-product leaves, or until a further step uses it up, which is assumed to take a second. An H atom that splits off an arriving molecule on a metal is assumed not to return. The layer is one packing in a small periodic cell, on an ideal slab, and a missing molecule repeats in every cell. A real layer has a range of gaps, and boundaries and dirt, and can spread aside to make room. A co-reactant can also change it, as by hydrolysing a silane's remaining ligands. So these numbers don't say whether a real film grows. No barrier in a layer has been checked against a measurement. Forty cases on layers were searched again, from another seed and with twice the effort. In r²SCAN+rVV10, 76 bound states moved by 0.06 eV on average (5% of the binding), and three were lower by 0.2 to 0.9 eV. 126 reactions' tops moved by 0.15 eV (13% of their mean distance from the gas's level): 12 were lower by 0.2 to 1.3 eV, and 14 higher by 0.2 to 1.0. So the fastest rate at 250 °C moved over a hundredfold on 17 of 75 faces. Both searches share their potentials and their rules for sites, and can miss the same path. These are calculated steps on ideal slabs, and no forecast of whether or where a film grows, even where the methods agree. A rule that we built on such steps called 22 of 50 published cases of selective deposition rightly (44%), where always saying “no selectivity” gets 25."], "members": [{"member": "BuPO₃H₂ [butylphosphonic acid]", "r²SCAN+rVV10": -0.69, "rev-vdW-DF2": -0.63, "optB88-vdW": -0.91, "HSE06-D3(BJ)": -0.83}, {"member": "BuSH [butanethiol]", "r²SCAN+rVV10": -2.29, "rev-vdW-DF2": -2.05, "optB88-vdW": -2.31, "HSE06-D3(BJ)": -2.58}, {"member": "Hacac [acetylacetone (enol)]", "r²SCAN+rVV10": -0.78, "rev-vdW-DF2": -0.66, "optB88-vdW": -0.92, "HSE06-D3(BJ)": -0.85}, {"member": "aniline", "r²SCAN+rVV10": -2.7, "rev-vdW-DF2": -2.05, "optB88-vdW": -2.39, "HSE06-D3(BJ)": -3.26}]}, {"quantity": "the energy of the fastest reaction's top on the layer with one molecule missing, from the reactants, in eV"}]}